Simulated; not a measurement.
{"formula": "Mg2Sb", "space_group": "I4/mmm", "property": "Bader charges", "method": {"name": "r²SCAN, with Bader's analysis of the density", "program": "our DFT code", "known_error": "In our tests on over 100 crystals, our DFT code's and VASP's mean charges of an element differed by 0.01 e in the median, and by about 0.3 e at most, in perchlorates, where our DFT code's match a calculation with all the electrons."}, "notes": ["Sites are numbered by element in the order of the structure's list, and are given only where an element's atoms differ by 0.05 e or more.", "A Bader charge is not an oxidation state: in a salt it's usually smaller, and in an alloy it also counts how the atoms share the space.", "Our own script averages the atoms' charges, and gives any maximum of the density on a bond between two like atoms of a non-metal or metalloid to those atoms.", "Electrons between the atoms, as in an electride, count as an atom's unless the density has a maximum there.", "The values leave out spin–orbit coupling."], "structure": {"cell": {"a": 4.356, "c": 14.787}, "sites": [["Mg", "4c", 0, 0.5, 0], ["Mg", "4e", 0, 0, 0.163], ["Sb", "4e", 0, 0, 0.3591]], "relaxed_in": "r²SCAN", "starting_structure": "a guess, made by putting other elements into another crystal's structure, and relaxing or resizing it with learned potentials"}, "values": {"mean_charges_e": {"Mg": 1.32, "Sb": -2.64}, "charges_of_unlike_sites_e": {"Mg1": 1.14, "Mg2": 1.5}, "mean_basin_volumes_Å3": {"Mg": 9.5, "Sb": 51.2}}, "ground_state": {"method": "r²SCAN", "program": "our DFT code", "energy_above_hull_meV_per_atom": 75, "magnetic_order": "none"}, "run_times": {"this_property": ["Our DFT code, r²SCAN single point with Bader charges (6 atoms, 800 k-points): 15 s on 4 vCPUs (AMD EPYC)."]}}